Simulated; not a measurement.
{"material": "Pnma Sb₂S₃(100) on Pm-3m ScF₃(100)", "family": "junctions of semiconductors and insulators", "design": {"substrate": "ScF3", "film": "Sb2S3", "fit": 1}, "method": "One abrupt interface between two stoichiometric slabs in vacuum, at 0 K, with the film strained to the substrate. Indices are on the axes of each space group's standard setting. Each crystal was relaxed beforehand in r²SCAN+rVV10 in VASP. The learned potential PET-MAD ranked its faces and endings, and with D3 chose the arrangement, and but for magnetic metals and some other magnets set the film's thinning and inner displacements and each slab's far face, which DFT holds as they are. r²SCAN+rVV10 in our DFT code (PAW, 480 eV, dipole correction) relaxed up to 6 Å on each side of the interface, and the same atoms of each slab alone, for up to three pairs of endings. The values are those of the pair with the highest work of separation less the cost of its two cuts, which is the potential's less what the bare slabs gain in DFT. Band edges are those of the unstrained bulk crystals in HSE06, plus any spin–orbit shift from r²SCAN in VASP, lined up by the atoms' potentials in each slab's middle, and followed to the interface along any field there.", "check_against_measurements": {"summary": "The valence offsets were compared with published measurements on 103 pairs, whatever face was measured, and the conduction offsets on 40, many of them derived from measured gaps. They were 0.91 and 0.93 eV off (root mean square). Half of the valence offsets were within 0.38 eV, but 19 missed by over 1 eV, and the worst by 3.9 eV. Sorted afterwards, those with a face that is said to be made neutral by a partly filled plane, or with a warning of a field, did no better than predicting no change, and those with a gap of over 6 eV were about 1.2 eV off. The work and the dipole are unchecked. About a fifth of the library was added after this comparison: most of its magnets, ordered alloys and semimetals, every crystal of over 24 atoms, and those with Pr, Nd or a noble gas.", "properties": {"valence offset": {"bar": "missed, with a mean error in a change of 0.92 eV, against a bar of 0.35 and 1.76 for predicting no change", "least_change_taken_as_resolved": "0.95 eV"}, "conduction offset": {"bar": "missed, with a mean error in a change of 0.70 eV, against a bar of 0.35 and 1.42 for predicting no change", "least_change_taken_as_resolved": "0.95 eV"}}}, "warnings": ["Nothing tests how far the two crystals would react in time, or whether this interface could be grown. Other faces, endings or oxygen contents can give very different values."], "caution": "Some of these results are doubtful; see the notes after them.", "substrate": {"formula": "ScF3", "space_group": "Pm-3m", "lattice_lengths_A": [4.032, 4.032, 4.032], "face": "(100)", "cells_in_the_ending": 2, "outer_planes_before_relaxing": "F, Sc₂F₄ at 2.0 Å", "on_the_relaxed_bare_face": "each element's outermost atom lies at a depth of 0.0 Å for F and 1.8 Å for Sc", "hse06_gap_eV": 8.79, "r2scan_rvv10_gap_without_spin_orbit_coupling_eV": 6.98, "spin_orbit_coupling_included": false, "bare_ionisation_energy_eV": 11.94, "bare_electron_affinity_eV": 3.15}, "film": {"formula": "Sb2S3", "space_group": "Pnma", "lattice_lengths_A": [11.443, 3.839, 11.22], "face": "(100)", "cells_in_the_ending": 1, "outer_planes_before_relaxing": "S, SbS at 0.8 Å, SbS at 1.9 Å, SbS at 2.8 Å", "on_the_relaxed_bare_face": "each element's outermost atom lies at a depth of 0.0 Å for S and 0.7 Å for Sb", "note": "The lattice lengths are the unstrained crystal's, and the bare levels the strained film's.", "hse06_gap_eV": 1.78, "r2scan_rvv10_gap_without_spin_orbit_coupling_eV": 1.47, "spin_orbit_coupling_included": true, "bare_ionisation_energy_eV": 5.78, "bare_electron_affinity_eV": 4.0}, "fit": "3 cells of Sb₂S₃(100) on 8 of ScF₃(100), with [010] along [011], in 130.0 Å² and 280 atoms; the film is strained by +1.6% and −1.0% in the plane and +0.0% along its normal", "values": {"valence_offset_eV": 5.17, "conduction_offset_eV": -1.84, "work_of_separation_J_per_m2": 0.3, "shortest_distance_across_A": 2.41, "interface_dipole_eV": -1.0, "alignment": "straddling (type I), with the lower conduction edge in Sb₂S₃ and the higher valence edge in Sb₂S₃"}, "standard_errors": {}, "definitions": {"valence_offset_eV": "The film's valence edge less the substrate's.", "conduction_offset_eV": "The film's conduction edge less the substrate's.", "work_of_separation_J_per_m2": "The energy to part the interface into two relaxed slabs, with the film still strained.", "shortest_distance_across_A": "The shortest distance between an atom of the substrate and one of the film.", "interface_dipole_eV": "How far joining raises the film's levels against the substrate's, from where a common vacuum level puts them."}, "search": ["the learned potential PET-MAD, with D3's dispersion, relaxed 32 placings, and has a work of separation of 0.34 J/m² for this one", "ScF₃(100) is made neutral by a partly filled outer plane, and ends, before relaxing and in 2 cells of its face, in F, Sc₂F₄ at 2.0 Å", "Sb₂S₃ ends, before relaxing and in one cell of its face, in S, SbS at 0.8 Å, SbS at 1.9 Å, SbS at 2.8 Å"], "other_endings": [], "bonding": "shortest distance across 2.41 Å (Sb–F, the film's atom first); contacts within 1.17 times their covalent radii and 0.7 Å of both atoms' shortest: S–Sc 1.5 per nm² at 2.83–2.86 Å", "structure": {"cell_A": [[8.063, 8.063, 0.0], [-8.063, 8.063, 0.0], [0.0, 0.0, 56.0]], "symbols": "F Sc F F Sc F F F F Sc F F Sc F F F F Sc F F Sc F F F F Sc F F Sc F F F F Sc F F Sc F F F F Sc F F Sc F F F F Sc F F Sc F F F F Sc F F Sc F F F F Sc F F Sc F F F F Sc F F Sc F F F F Sc F F Sc F F F F Sc F F Sc F F F F Sc F F Sc F F F F Sc F F Sc F F F F Sc F F Sc F F F F Sc F F Sc F F F F Sc F F Sc F F F F Sc F F Sc F F F F Sc F F Sc F F F F Sc F F Sc F F F S Sb S S Sb Sb S S Sb S S Sb S S Sb Sb S S Sb S S Sb S S Sb Sb S S Sb S S Sb S S Sb Sb S S Sb S S Sb S S Sb Sb S S Sb S S Sb S S Sb Sb S S Sb S S Sb S S Sb Sb S S Sb S S Sb S S Sb Sb S S Sb S S Sb S S Sb Sb S S Sb S S Sb S S Sb Sb S S Sb S S Sb S S Sb Sb S S Sb S S Sb S S Sb Sb S S Sb S", "substrate_atoms": 160, "positions_from_the_learned_potential_A": [[0.01, 0.03, 6.53], [-0.0, 16.13, 8.36], [1.97, 4.04, 8.44], [-0.02, 6.0, 8.44], [-0.0, 4.03, 8.66], [-1.97, 4.02, 8.46], [0.01, 2.06, 8.46], [8.06, 8.07, 10.56], [0.0, 4.04, 10.58], [0.0, 0.0, 12.58], [2.02, 4.03, 12.58], [-0.0, 6.05, 12.58], [0.0, 4.03, 12.58], [-2.02, 4.03, 12.58], [0.0, 2.02, 12.58], [0.0, 0.0, 14.59], [0.0, 4.03, 14.59], [0.0, 0.0, 16.61], [2.02, 4.03, 16.61], [-0.0, 6.05, 16.61], [0.0, 4.03, 16.61], [-2.02, 4.03, 16.61], [0.0, 2.02, 16.61], [0.0, 0.0, 18.62], [0.0, 4.03, 18.62], [0.0, 0.0, 20.64], [2.02, 4.03, 20.64], [-0.0, 6.05, 20.64], [0.0, 4.03, 20.64], [-2.02, 4.03, 20.64], [0.0, 2.02, 20.64], [0.02, 16.1, 22.71], [-0.03, 4.02, 22.71], [-0.03, 16.03, 24.66], [2.05, 4.02, 24.85], [-0.11, 6.07, 24.78], [-0.16, 3.99, 24.74], [-2.24, 4.04, 24.85], [-0.15, 1.92, 24.85], [-0.11, 4.04, 26.65], [-4.02, 4.06, 6.53], [4.03, 12.09, 8.36], [-2.07, 8.07, 8.44], [-4.05, 10.03, 8.44], [-4.03, 8.06, 8.66], [-6.0, 8.05, 8.46], [-4.03, 6.1, 8.46], [4.03, 12.1, 10.56], [-4.03, 8.07, 10.58], [4.03, 12.09, 12.58], [-2.02, 8.06, 12.58], [-4.03, 10.08, 12.58], [-4.03, 8.06, 12.58], [-6.05, 8.06, 12.58], [-4.03, 6.05, 12.58], [4.03, 12.09, 14.59], [-4.03, 8.06, 14.59], [4.03, 12.09, 16.61], [-2.02, 8.06, 16.61], [-4.03, 10.08, 16.61], [-4.03, 8.06, 16.61], [-6.05, 8.06, 16.61], [-4.03, 6.05, 16.61], [4.03, 12.09, 18.62], [-4.03, 8.06, 18.62], [4.03, 12.09, 20.64], [-2.02, 8.06, 20.64], [-4.03, 10.08, 20.64], [-4.03, 8.06, 20.64], [-6.05, 8.06, 20.64], [-4.03, 6.05, 20.64], [-3.73, 4.02, 22.61], [-4.07, 8.14, 22.66], [3.72, 12.07, 24.47], [-1.98, 8.14, 24.52], [-4.0, 10.07, 24.88], [-4.07, 8.01, 24.71], [-6.12, 8.12, 24.86], [-4.34, 5.99, 24.39], [-3.67, 7.51, 26.47], [4.04, 4.06, 6.53], [-4.03, 12.09, 8.36], [6.0, 8.07, 8.44], [4.01, 10.03, 8.44], [4.03, 8.06, 8.66], [2.06, 8.05, 8.46], [4.04, 6.1, 8.46], [4.03, 4.03, 10.56], [4.04, 8.07, 10.58], [-4.03, 12.09, 12.58], [6.05, 8.06, 12.58], [4.03, 10.08, 12.58], [4.03, 8.06, 12.58], [2.02, 8.06, 12.58], [4.03, 6.05, 12.58], [-4.03, 12.09, 14.59], [4.03, 8.06, 14.59], [-4.03, 12.09, 16.61], [6.05, 8.06, 16.61], [4.03, 10.08, 16.61], [4.03, 8.06, 16.61], [2.02, 8.06, 16.61], [4.03, 6.05, 16.61], [-4.03, 12.09, 18.62], [4.03, 8.06, 18.62], [-4.03, 12.09, 20.64], [6.05, 8.06, 20.64], [4.03, 10.08, 20.64], [4.03, 8.06, 20.64], [2.02, 8.06, 20.64], [4.03, 6.05, 20.64], [-3.98, 12.09, 22.73], [3.96, 8.0, 22.67], [-3.92, 12.06, 24.7], [6.03, 7.97, 24.66], [3.92, 10.07, 24.56], [3.99, 8.06, 24.67], [1.94, 7.94, 24.84], [4.05, 6.02, 24.84], [4.0, 8.41, 26.59], [0.01, 8.1, 6.53], [-0.0, 8.06, 8.36], [1.97, 12.11, 8.44], [-0.02, 14.06, 8.44], [-0.0, 12.09, 8.66], [-1.97, 12.08, 8.46], [0.01, 10.13, 8.46], [-0.01, 8.07, 10.56], [0.0, 12.1, 10.58], [0.0, 8.06, 12.58], [2.02, 12.09, 12.58], [-0.0, 14.11, 12.58], [-0.0, 12.09, 12.58], [-2.02, 12.09, 12.58], [0.0, 10.08, 12.58], [0.0, 8.06, 14.59], [-0.0, 12.09, 14.59], [0.0, 8.06, 16.61], [2.02, 12.09, 16.61], [-0.0, 14.11, 16.61], [-0.0, 12.09, 16.61], [-2.02, 12.09, 16.61], [0.0, 10.08, 16.61], [0.0, 8.06, 18.62], [-0.0, 12.09, 18.62], [0.0, 8.06, 20.64], [2.02, 12.09, 20.64], [-0.0, 14.11, 20.64], [-0.0, 12.09, 20.64], [-2.02, 12.09, 20.64], [0.0, 10.08, 20.64], [0.12, 8.14, 22.66], [-0.33, 12.07, 22.67], [-0.03, 8.04, 24.56], [1.96, 11.73, 23.44], [0.16, 14.01, 24.71], [0.29, 12.01, 24.57], [-1.86, 12.03, 24.86], [0.1, 10.01, 25.02], [2.06, 12.15, 25.76], [1.98, 9.87, 49.47], [-0.55, 9.71, 48.79], [2.69, 6.47, 48.75], [-0.53, 12.38, 47.67], [3.23, 8.62, 47.57], [-3.45, 12.61, 46.79], [0.08, 9.09, 46.51], [4.99, 6.86, 45.78], [0.19, 11.66, 45.43], [-2.42, 11.59, 44.76], [3.01, 8.85, 43.76], [2.92, 6.27, 43.1], [-0.34, 9.49, 42.85], [5.52, 6.34, 42.0], [1.91, 9.94, 41.76], [-2.25, 11.44, 41.08], [2.21, 6.96, 40.85], [0.0, 11.87, 39.99], [4.8, 7.03, 39.75], [-3.34, 12.52, 39.08], [2.04, 9.83, 38.05], [-0.57, 9.71, 37.39], [2.69, 6.51, 37.14], [-0.47, 12.33, 36.26], [3.13, 8.75, 36.04], [-3.46, 12.62, 35.35], [0.13, 9.04, 35.12], [5.04, 6.82, 34.26], [0.24, 11.65, 34.01], [-2.36, 11.54, 33.35], [2.95, 8.94, 32.36], [2.91, 6.28, 31.68], [-0.4, 9.62, 31.3], [5.47, 6.39, 30.71], [1.93, 9.93, 30.33], [-2.14, 11.35, 29.42], [2.14, 7.09, 29.47], [-0.03, 11.88, 28.16], [4.75, 7.16, 28.43], [-3.52, 12.52, 27.55], [-0.71, 7.18, 49.47], [-3.24, 7.02, 48.79], [0.01, 3.79, 48.75], [-3.22, 9.69, 47.67], [0.55, 5.93, 47.57], [-6.13, 9.92, 46.79], [-2.61, 6.4, 46.51], [2.3, 4.18, 45.78], [-2.5, 8.97, 45.43], [-5.11, 8.9, 44.76], [0.32, 6.16, 43.76], [0.23, 3.58, 43.1], [-3.02, 6.81, 42.85], [2.83, 3.65, 42.0], [-0.78, 7.25, 41.76], [-4.94, 8.75, 41.08], [-0.48, 4.27, 40.85], [-2.68, 9.18, 39.99], [2.12, 4.34, 39.75], [-6.03, 9.83, 39.08], [-0.65, 7.14, 38.05], [-3.25, 7.02, 37.39], [-0.0, 3.82, 37.14], [-3.15, 9.64, 36.26], [0.44, 6.06, 36.04], [-6.14, 9.93, 35.35], [-2.55, 6.35, 35.12], [2.35, 4.13, 34.26], [-2.45, 8.96, 34.01], [-5.05, 8.85, 33.35], [0.25, 6.26, 32.38], [0.15, 3.65, 31.74], [-3.1, 6.89, 31.32], [2.74, 3.77, 30.6], [-0.76, 7.26, 30.33], [-4.85, 8.66, 29.46], [-0.57, 4.38, 29.53], [-2.64, 9.2, 28.34], [2.06, 4.37, 28.3], [-6.11, 9.92, 27.63], [-3.39, 4.49, 49.47], [2.13, 12.4, 48.79], [5.38, 9.16, 48.75], [-5.91, 7.01, 47.67], [-2.14, 3.25, 47.57], [-0.76, 15.29, 46.79], [2.76, 11.78, 46.51], [-0.39, 1.49, 45.78], [-5.19, 6.28, 45.43], [0.26, 14.27, 44.76], [-2.37, 3.48, 43.76], [5.6, 8.95, 43.1], [2.35, 12.18, 42.85], [0.14, 0.97, 42.0], [-3.46, 4.56, 41.76], [0.44, 14.12, 41.08], [4.9, 9.65, 40.85], [-5.37, 6.49, 39.99], [-0.57, 1.65, 39.75], [-0.65, 15.21, 39.08], [-3.34, 4.45, 38.05], [2.12, 12.4, 37.39], [5.38, 9.2, 37.14], [-5.84, 6.95, 36.26], [-2.25, 3.38, 36.04], [-0.77, 15.31, 35.35], [2.82, 11.73, 35.12], [-0.34, 1.44, 34.26], [-5.14, 6.27, 34.01], [0.32, 14.23, 33.35], [-2.47, 3.54, 32.36], [5.59, 8.94, 31.7], [2.23, 12.31, 31.29], [0.06, 1.06, 30.58], [-3.47, 4.59, 30.34], [0.52, 14.0, 29.41], [4.84, 9.66, 29.45], [-5.42, 6.49, 28.31], [-0.59, 1.79, 28.33], [-0.71, 15.41, 27.53]], "relaxed_positions_A": [[0.01, 0.03, 6.53], [-0.0, 16.13, 8.36], [1.97, 4.04, 8.44], [-0.02, 6.0, 8.44], [-0.0, 4.03, 8.66], [-1.97, 4.02, 8.46], [0.01, 2.06, 8.46], [8.06, 8.07, 10.56], [0.0, 4.04, 10.58], [0.0, 0.0, 12.58], [2.02, 4.03, 12.58], [0.0, 6.05, 12.58], [0.0, 4.03, 12.58], [-2.02, 4.03, 12.58], [0.0, 2.02, 12.58], [0.0, 0.0, 14.59], [0.0, 4.03, 14.59], [0.0, 0.0, 16.61], [2.02, 4.03, 16.61], [0.0, 6.05, 16.61], [0.0, 4.03, 16.61], [-2.02, 4.03, 16.61], [0.0, 2.02, 16.61], [0.0, 0.0, 18.62], [0.0, 4.03, 18.62], [0.0, 0.0, 20.64], [2.02, 4.03, 20.64], [0.0, 6.05, 20.64], [0.0, 4.03, 20.64], [-2.02, 4.03, 20.64], [0.0, 2.02, 20.64], [0.01, 16.09, 22.69], [-0.02, 4.02, 22.68], [-0.03, 16.02, 24.68], [2.06, 4.02, 24.81], [-0.12, 6.07, 24.75], [-0.14, 3.98, 24.72], [-2.23, 4.03, 24.81], [-0.12, 1.92, 24.81], [-0.11, 4.05, 26.61], [-4.02, 4.06, 6.53], [4.03, 12.09, 8.36], [-2.07, 8.07, 8.44], [-4.05, 10.03, 8.44], [-4.03, 8.06, 8.66], [-6.0, 8.05, 8.46], [-4.03, 6.1, 8.46], [4.03, 12.1, 10.56], [-4.03, 8.07, 10.58], [4.03, 12.09, 12.58], [-2.02, 8.06, 12.58], [-4.03, 10.08, 12.58], [-4.03, 8.06, 12.58], [-6.05, 8.06, 12.58], [-4.03, 6.05, 12.58], [4.03, 12.09, 14.59], [-4.03, 8.06, 14.59], [4.03, 12.09, 16.61], [-2.02, 8.06, 16.61], [-4.03, 10.08, 16.61], [-4.03, 8.06, 16.61], [-6.05, 8.06, 16.61], [-4.03, 6.05, 16.61], [4.03, 12.09, 18.62], [-4.03, 8.06, 18.62], [4.03, 12.09, 20.64], [-2.02, 8.06, 20.64], [-4.03, 10.08, 20.64], [-4.03, 8.06, 20.64], [-6.05, 8.06, 20.64], [-4.03, 6.05, 20.64], [-3.73, 4.0, 22.59], [-4.09, 8.14, 22.63], [3.73, 12.07, 24.47], [-1.99, 8.16, 24.39], [-4.0, 10.06, 24.85], [-4.06, 8.0, 24.69], [-6.11, 8.11, 24.84], [-4.36, 5.99, 24.31], [-3.53, 7.42, 26.38], [4.04, 4.06, 6.53], [-4.03, 12.09, 8.36], [6.0, 8.07, 8.44], [4.01, 10.03, 8.44], [4.03, 8.06, 8.66], [2.06, 8.05, 8.46], [4.04, 6.1, 8.46], [4.03, 4.03, 10.56], [4.04, 8.07, 10.58], [-4.03, 12.09, 12.58], [6.05, 8.06, 12.58], [4.03, 10.08, 12.58], [4.03, 8.06, 12.58], [2.02, 8.06, 12.58], [4.03, 6.05, 12.58], [-4.03, 12.09, 14.59], [4.03, 8.06, 14.59], [-4.03, 12.09, 16.61], [6.05, 8.06, 16.61], [4.03, 10.08, 16.61], [4.03, 8.06, 16.61], [2.02, 8.06, 16.61], [4.03, 6.05, 16.61], [-4.03, 12.09, 18.62], [4.03, 8.06, 18.62], [-4.03, 12.09, 20.64], [6.05, 8.06, 20.64], [4.03, 10.08, 20.64], [4.03, 8.06, 20.64], [2.02, 8.06, 20.64], [4.03, 6.05, 20.64], [-3.97, 12.07, 22.71], [3.97, 8.02, 22.64], [-3.91, 12.06, 24.7], [6.02, 7.99, 24.65], [3.93, 10.08, 24.55], [3.98, 8.06, 24.66], [1.93, 7.91, 24.71], [4.06, 6.02, 24.76], [3.83, 8.39, 26.56], [0.01, 8.1, 6.53], [-0.0, 8.06, 8.36], [1.97, 12.11, 8.44], [-0.02, 14.06, 8.44], [-0.0, 12.09, 8.66], [-1.97, 12.08, 8.46], [0.01, 10.13, 8.46], [-0.01, 8.07, 10.56], [0.0, 12.1, 10.58], [0.0, 8.06, 12.58], [2.02, 12.09, 12.58], [0.0, 14.11, 12.58], [0.0, 12.09, 12.58], [-2.02, 12.09, 12.58], [0.0, 10.08, 12.58], [0.0, 8.06, 14.59], [0.0, 12.09, 14.59], [0.0, 8.06, 16.61], [2.02, 12.09, 16.61], [0.0, 14.11, 16.61], [0.0, 12.09, 16.61], [-2.02, 12.09, 16.61], [0.0, 10.08, 16.61], [0.0, 8.06, 18.62], [0.0, 12.09, 18.62], [0.0, 8.06, 20.64], [2.02, 12.09, 20.64], [0.0, 14.11, 20.64], [0.0, 12.09, 20.64], [-2.02, 12.09, 20.64], [0.0, 10.08, 20.64], [0.12, 8.13, 22.64], [-0.31, 12.05, 22.65], [-0.05, 8.04, 24.54], [1.97, 11.71, 23.43], [0.17, 14.01, 24.64], [0.3, 12.0, 24.56], [-1.85, 12.02, 24.8], [0.12, 10.0, 24.98], [2.07, 12.17, 25.74], [1.94, 9.96, 49.45], [-0.6, 9.8, 48.76], [2.65, 6.57, 48.73], [-0.58, 12.47, 47.65], [3.19, 8.71, 47.55], [-3.49, 12.7, 46.77], [0.03, 9.18, 46.49], [4.94, 6.96, 45.76], [0.14, 11.75, 45.41], [-2.47, 11.68, 44.73], [2.96, 8.94, 43.73], [2.87, 6.36, 43.08], [-0.38, 9.59, 42.83], [5.47, 6.43, 41.98], [1.87, 10.03, 41.74], [-2.29, 11.53, 41.05], [2.17, 7.05, 40.82], [-0.04, 11.96, 39.96], [4.76, 7.12, 39.72], [-3.39, 12.61, 39.06], [1.99, 9.92, 38.02], [-0.61, 9.8, 37.36], [2.64, 6.6, 37.12], [-0.51, 12.42, 36.24], [3.08, 8.84, 36.02], [-3.5, 12.71, 35.33], [0.09, 9.13, 35.1], [4.99, 6.91, 34.24], [0.19, 11.74, 33.98], [-2.41, 11.63, 33.33], [2.95, 8.96, 32.33], [2.92, 6.29, 31.68], [-0.42, 9.65, 31.29], [5.48, 6.41, 30.7], [1.92, 9.99, 30.33], [-2.14, 11.39, 29.32], [2.21, 7.08, 29.42], [-0.01, 11.89, 28.06], [4.71, 7.2, 28.46], [-3.52, 12.52, 27.47], [-0.75, 7.27, 49.45], [-3.29, 7.11, 48.76], [-0.04, 3.88, 48.73], [-3.26, 9.79, 47.65], [0.5, 6.03, 47.55], [-6.18, 10.01, 46.77], [-2.66, 6.5, 46.49], [2.26, 4.27, 45.76], [-2.55, 9.06, 45.41], [-5.16, 8.99, 44.73], [0.28, 6.26, 43.73], [0.18, 3.67, 43.08], [-3.07, 6.9, 42.83], [2.78, 3.75, 41.98], [-0.82, 7.34, 41.74], [-4.98, 8.84, 41.05], [-0.52, 4.36, 40.82], [-2.73, 9.27, 39.96], [2.07, 4.43, 39.72], [-6.08, 9.92, 39.06], [-0.7, 7.23, 38.02], [-3.3, 7.12, 37.36], [-0.05, 3.91, 37.12], [-3.2, 9.74, 36.24], [0.4, 6.16, 36.02], [-6.19, 10.03, 35.33], [-2.6, 6.44, 35.1], [2.31, 4.22, 34.24], [-2.5, 9.05, 33.98], [-5.1, 8.94, 33.33], [0.26, 6.29, 32.3], [0.17, 3.66, 31.69], [-3.09, 6.93, 31.31], [2.77, 3.77, 30.57], [-0.81, 7.33, 30.3], [-4.85, 8.68, 29.45], [-0.53, 4.36, 29.46], [-2.64, 9.19, 28.33], [2.06, 4.38, 28.29], [-6.1, 9.94, 27.6], [-3.44, 4.58, 49.45], [2.09, 12.49, 48.76], [5.34, 9.25, 48.73], [-5.95, 7.1, 47.65], [-2.19, 3.34, 47.55], [-0.8, 15.39, 46.77], [2.72, 11.87, 46.49], [-0.43, 1.58, 45.76], [-5.23, 6.37, 45.41], [0.22, 14.37, 44.73], [-2.41, 3.57, 43.73], [5.56, 9.05, 43.08], [2.31, 12.27, 42.83], [0.1, 1.06, 41.98], [-3.51, 4.65, 41.74], [0.39, 14.22, 41.05], [4.85, 9.74, 40.82], [-5.42, 6.59, 39.96], [-0.62, 1.74, 39.72], [-0.7, 15.3, 39.06], [-3.38, 4.54, 38.02], [2.08, 12.49, 37.36], [5.33, 9.29, 37.12], [-5.89, 7.05, 36.24], [-2.29, 3.47, 36.02], [-0.81, 15.4, 35.33], [2.78, 11.82, 35.1], [-0.38, 1.53, 34.24], [-5.18, 6.36, 33.98], [0.28, 14.32, 33.33], [-2.46, 3.57, 32.3], [5.59, 8.97, 31.69], [2.24, 12.34, 31.28], [0.07, 1.05, 30.55], [-3.5, 4.64, 30.3], [0.51, 14.05, 29.27], [4.84, 9.68, 29.42], [-5.34, 6.5, 28.29], [-0.56, 1.8, 28.3], [-0.63, 15.43, 27.42]], "largest_force_eV_per_A": 0.06}, "notes_on_the_results": {"warnings": ["ScF₃'s bare levels, and so the dipole, are those of its partly filled plane, and may be far from a real surface's. So may the line-up, where the crystals hardly bond.", "The joined cell has rearranged, moving an atom of F in ScF₃ by 2.3 Å, and another search could end elsewhere."]}, "run_times": ["structure search with the learned potential PET-MAD and D3 (280 atoms): 936 s on 16 vCPUs (AMD EPYC).", "r²SCAN+rVV10 potentials and edges of a bulk crystal in our DFT code, 2 runs (4 to 20 atoms): 6 s each on 16 vCPUs (AMD EPYC).", "HSE06 band edges of a bulk crystal in our DFT code, 2 runs (4 to 20 atoms): 5 to 18 s each on 16 vCPUs (AMD EPYC).", "r²SCAN+rVV10 relaxation of a slab in our DFT code, 3 runs (120 to 280 atoms): 147 to 2,284 s each on 16 vCPUs (Intel Xeon).", "r²SCAN+rVV10 single point of a slab in our DFT code, 3 runs (120 to 280 atoms): 68 to 492 s each on 16 vCPUs (Intel Xeon)."]}